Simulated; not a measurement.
{"formula": "NbTcS4", "space_group": "Pm", "property": "Bader charges", "method": {"name": "r²SCAN+rVV10, with Bader's analysis of the density", "program": "our DFT code", "known_error": "In our tests on over 100 crystals, our DFT code's and VASP's mean charges of an element differed by 0.01 e in the median, and by about 0.3 e at most, in perchlorates, where our DFT code's match a calculation with all the electrons."}, "notes": ["Sites are numbered by element in the order of the structure's list, and are given only where an element's atoms differ by 0.05 e or more.", "A Bader charge is not an oxidation state: in a salt it's usually smaller, and in an alloy it also counts how the atoms share the space.", "Our own script averages the atoms' charges, and gives any maximum of the density on a bond between two like atoms of a non-metal or metalloid to those atoms."], "caution": "The crystal's structure or ground state is in some doubt; see the notes after the results.", "structure": {"cell": {"a": 5.549, "b": 3.209, "c": 6.458, "beta": 107.12}, "sites": [["Nb", "1a", 0, 0, 0], ["Tc", "1b", 0.502, 0.5, 0.0002], ["S", "1a", 0.255, 0, 0.7515], ["S", "1a", 0.4249, 0, 0.2482], ["S", "1b", 0.7364, 0.5, 0.744], ["S", "1b", 0.9122, 0.5, 0.257]], "relaxed_in": "r²SCAN+rVV10", "starting_structure": "a guess, made by putting other elements into another crystal's structure, and relaxing or resizing it with learned potentials"}, "values": {"mean_charges_e": {"Nb": 1.73, "Tc": 0.91, "S": -0.66}, "charges_of_unlike_sites_e": {"S1": -0.6, "S2": -0.6, "S3": -0.72, "S4": -0.72}, "mean_basin_volumes_Å3": {"Nb": 11.8, "Tc": 13.3, "S": 21.2}}, "ground_state": {"method": "r²SCAN+rVV10", "program": "our DFT code", "energy_above_hull_meV_per_atom": 0, "magnetic_order": "none"}, "notes_on_the_results": {"notes": ["The remaining notes are on the crystal's structure and ground state.", "In r²SCAN+rVV10, a gap as narrow as this crystal's is often half the real one, or less."]}, "run_times": {"this_property": ["Our DFT code, r²SCAN+rVV10 single point with Bader charges (6 atoms, 336 k-points): 34 s on 4 vCPUs (Intel Xeon)."]}}